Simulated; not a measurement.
{"formula": "La4RhInGe4", "space_group": "C2/m", "property": "orbital make-up of the electronic states", "method": {"name": "r²SCAN, with Löwdin's projections of the states", "program": "our DFT code", "known_error": "In our tests on 61 crystals, our DFT code and VASP agreed within 0.05 eV on a centre and 1 point on a share nine times in ten, but another choice of orbitals often changes a share by 10 to 60% of itself, and typically moves a centre by 0.1 eV, or by 0.3 for an early metal's d and 0.7 for a metal's p."}, "notes": ["Our DFT code projects the states on free atoms' orbitals, made orthogonal by Löwdin's method, and our own script averages over energy, so counts and shares are approximate.", "A shell's centre is the mean energy of the middle 80% of its filled states, over all its element's atoms, and its marks are the means around their 10% and 90% points. Its count includes its share of the bonds, so a formally empty shell has one too.", "Energies are from the Fermi level, and states are counted down to −12 eV, or −17 for La 5d, In 5s, In 5p, Ge 4s and Ge 4p. A shell may have gaps between its marks, so its centre is a mean and needn't be a level. Weight in a distant band can pull a mark far out, and the centre too.", "Densities of states are of both spins, and are converged to about 5%, except beside narrow peaks and in dips. Those at the Fermi level are averaged over about 0.1 eV, so beside a steep edge they take in its tail.", "The rest of the states lies in shells that aren't named, such as most elements' outer s, or in no orbital, as between the atoms. Most metals' empty p shells aren't projected on, so their neighbours' counts and shares take in part of that weight.", "The d shell of La is wide enough to take in part of the neighbours' states, so its weight in the filled states and at the Fermi level can be too high.", "The f shell of La is empty in the free atom, so its count is mixed in from other states, and its weight in the filled states and at the Fermi level depends much on the projection.", "These states are calculated without spin–orbit coupling, which would split In 5p."], "caution": "The crystal's structure or ground state is in some doubt; see the notes after the results.", "structure": {"cell": {"a": 21.234, "b": 4.478, "c": 10.824, "beta": 104.93}, "sites": [["La", "4i", 0.2757, 0, 0.1551], ["La", "4i", 0.3685, 0, 0.503], ["La", "4i", 0.3715, 0, 0.8605], ["La", "4i", 0.4603, 0, 0.2299], ["Rh", "4i", 0.2415, 0, 0.601], ["In", "2a", 0, 0, 0], ["In", "2c", 0, 0, 0.5], ["Ge", "4i", 0.0674, 0, 0.286], ["Ge", "4i", 0.1365, 0, 0.6953], ["Ge", "4i", 0.1411, 0, 0.9403], ["Ge", "4i", 0.1989, 0, 0.3582]], "relaxed_in": "r²SCAN", "starting_structure": "a guess, made by putting other elements into another crystal's structure, and relaxing or resizing it with learned potentials"}, "values": {"filled_shells": {"La 5d": {"electrons_per_atom": 2.1, "centre_eV": -2.18, "lower_mark_eV": -7.2, "upper_mark_eV": -0.4}, "La 4f": {"electrons_per_atom": 0.2, "centre_eV": -1.56, "lower_mark_eV": -4.7, "upper_mark_eV": -0.2}, "Rh 4d": {"electrons_per_atom": 8.3, "centre_eV": -2.46, "lower_mark_eV": -3.9, "upper_mark_eV": -1.0}, "In 5s": {"electrons_per_atom": 1.2, "centre_eV": -5.36, "lower_mark_eV": -7.9, "upper_mark_eV": -2.0}, "In 5p": {"electrons_per_atom": 1.9, "centre_eV": -2.26, "lower_mark_eV": -7.1, "upper_mark_eV": -0.6}, "Ge 4s": {"electrons_per_atom": 1.3, "centre_eV": -8.41, "lower_mark_eV": -9.6, "upper_mark_eV": -5.1}, "Ge 4p": {"electrons_per_atom": 2.8, "centre_eV": -2.37, "lower_mark_eV": -5.2, "upper_mark_eV": -0.8}}, "states_at_the_fermi_level_per_eV_per_atom": 0.53, "mean_states_per_eV_per_atom_in_ranges_from_the_fermi_level": {"−1.5 to 0 eV": 0.67, "−0.3 to 0 eV": 0.55, "0 to 0.3 eV": 0.52, "0 to 1.5 eV": 0.61}, "shares_at_the_fermi_level_percent": {"La 5d": 48, "Ge 4p": 20, "Rh 4d": 12, "La 4f": 6, "In 5p": 4, "In 5s": 3, "Ge 4s": 2, "the rest": 5}, "states_at_the_fermi_level_per_eV_per_atom_of_its_element": {"La 5d": 0.64, "La 4f": 0.075, "Rh 4d": 0.66, "In 5s": 0.15, "In 5p": 0.21, "Ge 4s": 0.029, "Ge 4p": 0.27}}, "ground_state": {"method": "r²SCAN", "program": "our DFT code", "energy_above_hull_meV_per_atom": 25, "magnetic_order": "ferromagnetic", "kind_of_order_is_decided_in_this_method": false}, "notes_on_the_results": {"notes": ["Within 1.5 eV of the Fermi level the density of states, per eV and atom and averaged over about 0.1 eV, is highest (1.03) at the upper end of that range. Within 1.5 eV of the Fermi level it is lowest (0.39) at −0.45 eV.", "The remaining notes are on the crystal's structure and ground state.", "The magnetic order is undecided, since no order with opposed spins was tried. DFT often gives a metal weak moments that the real one lacks, so this one's may not be real."]}, "run_times": {"this_property": ["Our DFT code, r²SCAN single point with density of states (20 atoms, 256 k-points, 1,575-point k-mesh for the density of states, spin-polarised): 14 min on 16 vCPUs (AMD EPYC)."]}}